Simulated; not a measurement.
{"formula": "KGdCl4", "space_group": "P-1", "property": "Bader charges", "method": {"name": "r²SCAN+rVV10, with Bader's analysis of the density", "program": "our DFT code", "known_error": "In our tests on over 100 crystals, our DFT code's and VASP's mean charges of an element differed by 0.01 e in the median, and by about 0.3 e at most, in perchlorates, where our DFT code's match a calculation with all the electrons."}, "notes": ["A Bader charge is not an oxidation state: in a salt it's usually smaller, and in an alloy it also counts how the atoms share the space.", "Our own script averages the atoms' charges, and gives any maximum of the density on a bond between two like atoms of a non-metal or metalloid to those atoms.", "The remaining notes are on the crystal's structure and ground state.", "The gap of a halide in r²SCAN+rVV10 is typically 25 to 35% too narrow, by our tests.", "r²SCAN+rVV10 can choose the wrong magnetic order, or give one to a crystal that really has none."], "caution": "The crystal's structure or ground state is in some doubt; see the notes after the results.", "structure": {"cell": {"a": 6.476, "b": 6.755, "c": 7.586, "alpha": 89.53, "beta": 91.26, "gamma": 80.59}, "sites": [["K", "2i", 0.2228, 0.2104, 0.0414], ["Gd", "2i", 0.2042, 0.7045, 0.4434], ["Cl", "2i", 0.0767, 0.4977, 0.7245], ["Cl", "2i", 0.101, 0.9924, 0.6968], ["Cl", "2i", 0.3512, 0.7506, 0.1278], ["Cl", "2i", 0.4176, 0.2997, 0.4052]], "relaxed_in": "r²SCAN+rVV10", "starting_structure": "a guess, made by putting other elements into another crystal's structure, and relaxing or resizing it with learned potentials"}, "values": {"mean_charges_e": {"K": 0.87, "Gd": 2.12, "Cl": -0.75}, "mean_basin_volumes_Å3": {"K": 20.8, "Gd": 16.2, "Cl": 31.7}}, "ground_state": {"method": "r²SCAN+rVV10", "program": "our DFT code", "energy_above_hull_meV_per_atom": 20, "magnetic_order": "antiferromagnetic", "kind_of_order_is_decided_in_this_method": false}, "notes_on_the_results": {"notes": ["The remaining notes are on the crystal's structure and ground state.", "Learned potentials relaxed some other structures of this formula and put them higher, and DFT didn't calculate them, so one may still be lower.", "The magnetic order is undecided, since the lowest states are too close to rank with confidence."]}, "run_times": {"this_property": ["Our DFT code, r²SCAN+rVV10 single point with Bader charges (24 atoms, 72 k-points, spin-polarised): 87 s on 16 vCPUs (Intel Xeon)."]}}